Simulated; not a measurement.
{"material": "Fm-3m HoN(100) on R-3 ZnSnF₆(11-20)", "family": "junctions of semiconductors and insulators", "design": {"substrate": "ZnSnF6", "film": "HoN", "fit": 1}, "method": "One abrupt interface between two stoichiometric slabs in vacuum, at 0 K, with the film strained to the substrate. Indices are on the axes of each space group's standard setting. Each crystal was relaxed beforehand in r²SCAN+rVV10 in VASP. The learned potential PET-MAD ranked its faces and endings, and with D3 chose the arrangement, and but for magnetic metals and some other magnets set the film's thinning and inner displacements and each slab's far face, which DFT holds as they are. r²SCAN+rVV10 in our DFT code (PAW, 480 eV, dipole correction) relaxed up to 6 Å on each side of the interface, and the same atoms of each slab alone, for up to three pairs of endings. The values are those of the pair with the highest work of separation less the cost of its two cuts, which is the potential's less what the bare slabs gain in DFT. Band edges are those of the unstrained bulk crystals in HSE06, plus any spin–orbit shift from r²SCAN in VASP, lined up by the atoms' potentials in each slab's middle, and followed to the interface along any field there.", "check_against_measurements": {"summary": "The valence offsets were compared with published measurements on 103 pairs, whatever face was measured, and the conduction offsets on 40, many of them derived from measured gaps. They were 0.91 and 0.93 eV off (root mean square). Half of the valence offsets were within 0.38 eV, but 19 missed by over 1 eV, and the worst by 3.9 eV. Sorted afterwards, those with a face that is said to be made neutral by a partly filled plane, or with a warning of a field, did no better than predicting no change, and those with a gap of over 6 eV were about 1.2 eV off. The work and the dipole are unchecked. About a fifth of the library was added after this comparison: most of its magnets, ordered alloys and semimetals, every crystal of over 24 atoms, and those with Pr, Nd or a noble gas.", "properties": {"valence offset": {"bar": "missed, with a mean error in a change of 0.92 eV, against a bar of 0.35 and 1.76 for predicting no change", "least_change_taken_as_resolved": "0.95 eV"}, "conduction offset": {"bar": "missed, with a mean error in a change of 0.70 eV, against a bar of 0.35 and 1.42 for predicting no change", "least_change_taken_as_resolved": "0.95 eV"}}}, "known_limit": "Where our DFT code holds a lanthanide's 4f shell in the core, it uses pslibrary's PAW files with an added f projector. That projector was set by agreement with VASP, so a repeat in VASP isn't wholly independent. Our DFT code often warns that a k-mesh, which is shifted off Γ, lacks the crystal's symmetry. For 107 bulk crystals with that warning, the HSE06 gaps were within 0.1 eV of VASP's. Its effect on the slabs is untested.", "warnings": ["The 4f electrons of Ho are held in the core, as for a trivalent atom, by pslibrary's PAW files with an added f projector that was set by agreement with VASP.", "Nothing tests how far the two crystals would react in time, or whether this interface could be grown. Other faces, endings or oxygen contents can give very different values."], "caution": "Some of these results are doubtful; see the notes after them.", "substrate": {"formula": "ZnSnF6", "space_group": "R-3", "lattice_lengths_A": [5.0, 5.0, 13.991], "face": "(11-20)", "cells_in_the_ending": 1, "outer_planes_before_relaxing": "F, F₂ at 0.8 Å, ZnSn at 1.6 Å, F₃ at 2.4 Å (the cut goes through a plane of F₃, and leaves it partly filled, with F)", "on_the_relaxed_bare_face": "each element's outermost atom lies at a depth of 0.0 Å for F, 1.6 Å for Sn and 2.0 Å for Zn", "hse06_gap_eV": 6.33, "r2scan_rvv10_gap_without_spin_orbit_coupling_eV": 4.55, "spin_orbit_coupling_included": true, "bare_ionisation_energy_eV": 12.02, "bare_electron_affinity_eV": 5.69}, "film": {"formula": "HoN", "space_group": "Fm-3m", "lattice_lengths_A": [4.844, 4.844, 4.844], "face": "(100)", "cells_in_the_ending": 1, "outer_planes_before_relaxing": "HoN, HoN at 2.4 Å", "on_the_relaxed_bare_face": "each element's outermost atom lies at a depth of 0.0 Å for Ho and 0.0 Å for N", "note": "The lattice lengths are the unstrained crystal's, and the bare levels the strained film's.", "hse06_gap_eV": 0.83, "r2scan_rvv10_gap_without_spin_orbit_coupling_eV": 0.37, "spin_orbit_coupling_included": true, "bare_ionisation_energy_eV": 3.76, "bare_electron_affinity_eV": 2.93}, "fit": "7 cells of HoN(100) on 2 of ZnSnF₆(11-20), with [013] along [2-201], in 80.8 Å² and 268 atoms; the film is strained by +1.6% and −3.2% in the plane and +0.6% along its normal", "values": {"valence_offset_eV": 5.34, "conduction_offset_eV": -0.16, "work_of_separation_J_per_m2": 1.07, "shortest_distance_across_A": 2.17, "interface_dipole_eV": -2.92, "alignment": "straddling (type I), with the lower conduction edge in HoN and the higher valence edge in HoN"}, "standard_errors": {}, "definitions": {"valence_offset_eV": "The film's valence edge less the substrate's.", "conduction_offset_eV": "The film's conduction edge less the substrate's.", "work_of_separation_J_per_m2": "The energy to part the interface into two relaxed slabs, with the film still strained.", "shortest_distance_across_A": "The shortest distance between an atom of the substrate and one of the film.", "interface_dipole_eV": "How far joining raises the film's levels against the substrate's, from where a common vacuum level puts them."}, "search": ["the learned potential PET-MAD, with D3's dispersion, relaxed 32 placings, and has a work of separation of 1.19 J/m² for this one", "ZnSnF₆ ends, before relaxing and in one cell of its face, in F, F₂ at 0.8 Å, ZnSn at 1.6 Å, F₃ at 2.4 Å (the cut goes through a plane of F₃, and leaves it partly filled, with F)", "HoN ends, before relaxing and in one cell of its face, in HoN, HoN at 2.4 Å", "the potential has no spin, and was given Y in place of Ho"], "other_endings": [], "bonding": "shortest distance across 2.17 Å (Ho–F, the film's atom first); contacts within 1.17 times their covalent radii and 0.7 Å of both atoms' shortest: Ho–F 6.2 per nm² at 2.17–2.33 Å", "structure": {"cell_A": [[0.927, 7.364, 0.0], [-10.97, 0.0, 0.0], [0.0, 0.0, 60.48]], "symbols": "F F F Zn Sn F F F F F F Zn Sn F F F F F F Zn Sn F F F F F F Zn Sn F F F F F F Zn Sn F F F F F F Zn Sn F F F F F F Zn Sn F F F F F F Zn Sn F F F F F F Zn Sn F F F F F F Zn Sn F F F F F F Zn Sn F F F F F F Zn Sn F F F F F F Zn Sn F F F F F F Zn Sn F F F F F F Zn Sn F F F F F F Zn Sn F F F Ho N Ho N Ho N Ho N Ho N Ho N Ho N Ho N Ho N Ho N Ho N Ho N Ho N Ho N Ho N Ho N Ho N Ho N Ho N Ho N Ho N Ho N Ho N Ho N Ho N Ho N Ho N Ho N Ho N Ho N Ho N Ho N Ho N Ho N Ho N Ho N Ho N Ho N Ho N Ho N Ho N Ho N Ho N Ho N Ho N Ho N Ho N Ho N Ho N Ho N Ho N Ho N Ho N Ho N Ho N Ho N Ho N Ho N Ho N Ho N Ho N Ho N Ho N Ho N Ho N Ho N Ho N Ho N Ho N Ho N", "substrate_atoms": 128, "positions_from_the_learned_potential_A": [[-2.84, 7.1, 7.8], [-0.12, 6.77, 8.68], [-2.51, 2.0, 8.86], [-2.17, 3.56, 9.84], [-1.8, 7.36, 9.36], [-2.17, 5.42, 10.01], [-4.32, 0.51, 10.46], [-0.36, 3.16, 10.44], [-1.73, 0.47, 11.06], [-3.28, 3.1, 11.38], [-10.24, 5.46, 11.38], [-5.5, 0.01, 11.99], [-5.0, 3.68, 12.18], [-5.3, 1.85, 12.82], [-1.26, 4.21, 12.93], [-2.88, 6.84, 13.02], [-4.03, 4.23, 13.79], [-0.16, 6.84, 13.66], [-2.52, 1.82, 13.86], [-2.28, 3.68, 14.6], [-2.74, 0.0, 14.6], [-2.04, 5.54, 15.34], [-4.43, 0.55, 15.47], [-0.55, 3.14, 15.49], [-1.72, 0.54, 16.21], [-3.33, 3.13, 16.23], [0.69, 5.5, 16.36], [-5.48, 0.0, 17.1], [-5.02, 3.68, 17.1], [-5.25, 1.86, 17.84], [-1.23, 4.23, 17.97], [-2.83, 6.82, 17.99], [-4.0, 4.22, 18.71], [-0.12, 6.82, 18.73], [-2.52, 1.82, 18.86], [-2.28, 3.68, 19.6], [-2.74, 0.0, 19.6], [-2.04, 5.54, 20.34], [-4.43, 0.55, 20.47], [-0.55, 3.14, 20.49], [-1.72, 0.54, 21.21], [-3.33, 3.13, 21.23], [0.69, 5.5, 21.36], [-5.48, 0.0, 22.1], [-5.02, 3.68, 22.1], [-5.24, 1.85, 22.86], [-1.15, 4.32, 23.12], [-2.77, 6.77, 22.92], [-4.01, 4.23, 23.74], [-0.05, 6.84, 23.87], [-2.37, 1.92, 23.79], [-2.27, 3.78, 24.63], [-2.73, 0.11, 24.46], [-2.48, 5.81, 25.47], [-4.51, 0.7, 25.14], [-0.65, 3.4, 25.85], [-1.95, 0.67, 26.24], [-3.39, 2.99, 26.06], [0.48, 5.85, 26.39], [-4.4, 6.69, 26.26], [-5.05, 2.91, 27.13], [-4.91, 0.93, 27.58], [-0.9, 4.6, 28.37], [-3.79, 3.23, 28.58], [-8.33, 7.1, 7.8], [-5.61, 6.77, 8.68], [-8.0, 2.0, 8.86], [-7.65, 3.56, 9.84], [-7.28, 7.36, 9.36], [-7.66, 5.42, 10.01], [-9.8, 0.51, 10.46], [-5.84, 3.16, 10.44], [-7.22, 0.47, 11.06], [-8.76, 3.1, 11.38], [-4.75, 5.46, 11.38], [-0.01, 0.01, 11.99], [-10.48, 3.68, 12.18], [0.19, 1.85, 12.82], [-6.75, 4.21, 12.93], [-8.37, 6.84, 13.02], [-9.51, 4.23, 13.79], [-5.64, 6.84, 13.66], [-8.0, 1.82, 13.86], [-7.76, 3.68, 14.6], [-8.23, 0.0, 14.6], [-7.53, 5.54, 15.34], [-9.92, 0.55, 15.47], [-6.04, 3.14, 15.49], [-7.21, 0.54, 16.21], [-8.81, 3.13, 16.23], [-4.8, 5.5, 16.36], [-10.97, 0.0, 17.1], [-10.51, 3.68, 17.1], [-10.73, 1.86, 17.84], [-6.71, 4.23, 17.97], [-8.32, 6.82, 17.99], [-9.49, 4.22, 18.71], [-5.61, 6.82, 18.73], [-8.0, 1.82, 18.86], [-7.76, 3.68, 19.6], [-8.23, 0.0, 19.6], [-7.53, 5.54, 20.34], [-9.92, 0.55, 20.47], [-6.04, 3.14, 20.49], [-7.21, 0.54, 21.21], [-8.81, 3.13, 21.23], [-4.8, 5.5, 21.36], [-10.97, 0.0, 22.1], [-10.51, 3.68, 22.1], [-10.73, 1.86, 22.88], [-6.69, 4.22, 23.06], [-8.36, 6.75, 23.06], [-9.51, 4.18, 23.76], [-5.52, 6.7, 23.87], [-7.97, 1.72, 23.93], [-7.8, 3.62, 24.56], [-7.29, 7.26, 24.6], [-7.59, 5.47, 25.39], [-9.76, 0.62, 25.64], [-6.16, 2.9, 25.53], [-7.11, 0.2, 26.25], [-8.81, 3.2, 26.32], [-4.99, 5.0, 26.99], [-0.17, 0.32, 26.96], [-10.33, 4.01, 27.28], [-10.69, 1.95, 28.03], [-6.64, 2.98, 28.29], [-9.03, 5.19, 28.32], [-3.15, 5.88, 52.68], [-5.37, 6.93, 52.63], [-3.02, 0.62, 50.27], [-3.15, 5.89, 50.29], [-3.15, 5.88, 47.79], [-3.03, 0.62, 47.79], [-3.03, 0.62, 45.36], [-3.15, 5.88, 45.36], [-3.15, 5.88, 42.92], [-5.36, 6.94, 42.92], [-3.03, 0.62, 40.49], [-3.15, 5.88, 40.49], [-3.15, 5.88, 38.05], [-3.03, 0.62, 38.05], [-3.03, 0.62, 35.61], [-3.15, 5.88, 35.61], [-3.14, 5.89, 33.14], [-3.02, 0.62, 33.15], [-3.05, 0.65, 30.71], [-3.15, 5.89, 30.82], [-6.41, 4.83, 52.68], [-8.63, 5.88, 52.63], [-5.36, 6.93, 50.27], [-6.42, 4.83, 50.29], [-6.41, 4.83, 47.79], [-5.36, 6.94, 47.79], [-5.36, 6.94, 45.36], [-6.41, 4.83, 45.36], [-6.41, 4.83, 42.92], [-8.63, 5.88, 42.92], [-5.36, 6.94, 40.49], [-6.41, 4.83, 40.49], [-6.41, 4.83, 38.05], [-5.36, 6.94, 38.05], [-5.36, 6.94, 35.61], [-6.41, 4.83, 35.61], [-6.44, 4.83, 33.12], [-5.37, 6.94, 33.15], [-5.36, 6.93, 30.72], [-6.4, 4.84, 30.82], [-9.68, 3.78, 52.68], [-0.93, 4.83, 52.63], [-8.63, 5.88, 50.27], [-9.68, 3.78, 50.29], [-9.68, 3.78, 47.79], [-8.63, 5.88, 47.79], [-8.63, 5.88, 45.36], [-9.68, 3.78, 45.36], [-9.68, 3.78, 42.92], [-0.93, 4.83, 42.92], [-8.63, 5.88, 40.49], [-9.68, 3.78, 40.49], [-9.68, 3.78, 38.05], [-8.63, 5.88, 38.05], [-8.63, 5.88, 35.61], [-9.68, 3.78, 35.61], [-9.67, 3.78, 33.1], [-8.64, 5.89, 33.15], [-8.63, 5.86, 30.57], [-9.67, 3.74, 30.79], [-1.98, 2.73, 52.68], [-4.2, 3.78, 52.63], [-0.93, 4.83, 50.27], [-1.98, 2.73, 50.29], [-1.98, 2.73, 47.79], [-0.93, 4.83, 47.79], [-0.93, 4.83, 45.36], [-1.98, 2.73, 45.36], [-1.98, 2.73, 42.92], [-4.2, 3.78, 42.92], [-0.93, 4.83, 40.49], [-1.98, 2.73, 40.49], [-1.98, 2.73, 38.05], [-0.93, 4.83, 38.05], [-0.93, 4.83, 35.61], [-1.98, 2.73, 35.61], [-1.96, 2.73, 33.14], [-0.93, 4.84, 33.17], [-0.96, 4.83, 30.65], [-1.94, 2.7, 30.87], [-5.24, 1.67, 52.68], [-7.46, 2.73, 52.63], [-4.19, 3.78, 50.27], [-5.25, 1.68, 50.29], [-5.24, 1.68, 47.79], [-4.2, 3.78, 47.79], [-4.2, 3.78, 45.36], [-5.24, 1.68, 45.36], [-5.24, 1.68, 42.92], [-7.46, 2.73, 42.92], [-4.2, 3.78, 40.49], [-5.24, 1.68, 40.49], [-5.24, 1.68, 38.05], [-4.2, 3.78, 38.05], [-4.2, 3.78, 35.61], [-5.24, 1.68, 35.61], [-5.26, 1.69, 33.14], [-4.19, 3.79, 33.18], [-4.2, 3.79, 30.73], [-5.25, 1.66, 30.86], [-8.51, 0.62, 52.68], [-10.73, 1.67, 52.63], [-7.46, 2.73, 50.27], [-8.51, 0.63, 50.29], [-8.51, 0.62, 47.79], [-7.46, 2.73, 47.79], [-7.46, 2.73, 45.36], [-8.51, 0.62, 45.36], [-8.51, 0.62, 42.92], [-10.73, 1.68, 42.92], [-7.46, 2.73, 40.49], [-8.51, 0.62, 40.49], [-8.51, 0.62, 38.05], [-7.46, 2.73, 38.05], [-7.46, 2.73, 35.61], [-8.51, 0.62, 35.61], [-8.52, 0.63, 33.09], [-7.47, 2.72, 33.17], [-7.43, 2.72, 30.57], [-8.5, 0.61, 30.74], [0.12, 6.93, 52.68], [-3.03, 0.62, 52.63], [-10.73, 1.67, 50.27], [0.12, 6.94, 50.29], [0.12, 6.94, 47.79], [-10.73, 1.68, 47.79], [-10.73, 1.68, 45.36], [0.12, 6.94, 45.36], [0.12, 6.94, 42.92], [-3.03, 0.62, 42.92], [-10.73, 1.68, 40.49], [0.12, 6.94, 40.49], [0.12, 6.94, 38.05], [-10.73, 1.68, 38.05], [-10.73, 1.68, 35.61], [0.12, 6.94, 35.61], [0.14, 6.93, 33.1], [-10.72, 1.67, 33.15], [-10.75, 1.69, 30.62], [0.12, 6.94, 30.75]], "relaxed_positions_A": [[-2.84, 7.1, 7.8], [-0.12, 6.77, 8.68], [-2.51, 2.0, 8.86], [-2.17, 3.56, 9.84], [-1.8, 7.36, 9.36], [-2.17, 5.42, 10.01], [-4.32, 0.51, 10.46], [-0.36, 3.16, 10.44], [-1.73, 0.47, 11.06], [-3.28, 3.1, 11.38], [-10.24, 5.46, 11.38], [-5.5, 0.01, 11.99], [-5.0, 3.68, 12.18], [-5.3, 1.85, 12.82], [-1.26, 4.21, 12.93], [-2.88, 6.84, 13.02], [-4.03, 4.23, 13.79], [-0.16, 6.84, 13.66], [-2.52, 1.82, 13.86], [-2.28, 3.68, 14.6], [-2.74, 0.0, 14.6], [-2.04, 5.54, 15.34], [-4.43, 0.55, 15.47], [-0.55, 3.14, 15.49], [-1.72, 0.54, 16.21], [-3.33, 3.13, 16.23], [0.69, 5.5, 16.36], [-5.48, 0.0, 17.1], [-5.02, 3.68, 17.1], [-5.25, 1.86, 17.84], [-1.23, 4.23, 17.97], [-2.83, 6.82, 17.99], [-4.0, 4.22, 18.71], [-0.12, 6.82, 18.73], [-2.52, 1.82, 18.86], [-2.28, 3.68, 19.6], [-2.74, 0.0, 19.6], [-2.04, 5.54, 20.34], [-4.43, 0.55, 20.47], [-0.55, 3.14, 20.49], [-1.72, 0.54, 21.21], [-3.33, 3.13, 21.23], [0.69, 5.5, 21.36], [-5.48, 0.0, 22.1], [-5.02, 3.68, 22.1], [-5.23, 1.85, 22.81], [-1.23, 4.24, 22.95], [-2.8, 6.8, 22.94], [-3.98, 4.2, 23.7], [-0.07, 6.72, 23.69], [-2.45, 1.75, 23.77], [-2.23, 3.62, 24.57], [-2.66, -0.05, 24.53], [-2.23, 5.56, 25.33], [-4.44, 0.51, 25.25], [-0.64, 3.17, 25.56], [-1.81, 0.52, 26.2], [-3.43, 2.89, 26.02], [0.66, 5.58, 26.09], [-4.62, 6.97, 26.48], [-5.01, 3.12, 27.15], [-5.05, 1.14, 27.68], [-0.66, 6.25, 28.42], [-3.66, 3.57, 28.48], [-8.33, 7.1, 7.8], [-5.61, 6.77, 8.68], [-8.0, 2.0, 8.86], [-7.65, 3.56, 9.84], [-7.28, 7.36, 9.36], [-7.66, 5.42, 10.01], [-9.8, 0.51, 10.46], [-5.84, 3.16, 10.44], [-7.22, 0.47, 11.06], [-8.76, 3.1, 11.38], [-4.75, 5.46, 11.38], [-0.01, 0.01, 11.99], [-10.48, 3.68, 12.18], [0.19, 1.85, 12.82], [-6.75, 4.21, 12.93], [-8.37, 6.84, 13.02], [-9.51, 4.23, 13.79], [-5.64, 6.84, 13.66], [-8.0, 1.82, 13.86], [-7.76, 3.68, 14.6], [-8.23, 0.0, 14.6], [-7.53, 5.54, 15.34], [-9.92, 0.55, 15.47], [-6.04, 3.14, 15.49], [-7.21, 0.54, 16.21], [-8.81, 3.13, 16.23], [-4.8, 5.5, 16.36], [-10.97, 0.0, 17.1], [-10.51, 3.68, 17.1], [-10.73, 1.86, 17.84], [-6.71, 4.23, 17.97], [-8.32, 6.82, 17.99], [-9.49, 4.22, 18.71], [-5.61, 6.82, 18.73], [-8.0, 1.82, 18.86], [-7.76, 3.68, 19.6], [-8.23, 0.0, 19.6], [-7.53, 5.54, 20.34], [-9.92, 0.55, 20.47], [-6.04, 3.14, 20.49], [-7.21, 0.54, 21.21], [-8.81, 3.13, 21.23], [-4.8, 5.5, 21.36], [-10.97, 0.0, 22.1], [-10.51, 3.68, 22.1], [-10.72, 1.86, 22.83], [-6.69, 4.17, 23.04], [-8.34, 6.8, 23.0], [-9.48, 4.22, 23.68], [-5.65, 6.89, 23.83], [-8.07, 1.79, 23.92], [-7.84, 3.65, 24.67], [-7.43, 7.35, 24.65], [-7.45, 5.5, 25.33], [-9.96, 0.52, 25.62], [-6.11, 2.93, 25.55], [-7.29, 0.39, 26.3], [-8.84, 3.17, 26.27], [-4.95, 5.15, 26.82], [-0.14, -0.21, 27.33], [-10.55, 3.86, 27.22], [-10.77, 1.48, 28.25], [-6.58, 3.33, 28.28], [-8.68, 6.28, 28.28], [-2.82, 6.31, 52.53], [-5.04, 7.37, 52.48], [-2.69, 1.05, 50.12], [-2.82, 6.32, 50.14], [-2.82, 6.32, 47.64], [-2.69, 1.06, 47.64], [-2.69, 1.06, 45.21], [-2.82, 6.32, 45.21], [-2.82, 6.32, 42.77], [-5.03, 7.37, 42.77], [-2.69, 1.06, 40.33], [-2.82, 6.32, 40.33], [-2.82, 6.32, 37.9], [-2.69, 1.06, 37.9], [-2.69, 1.06, 35.46], [-2.82, 6.32, 35.46], [-2.79, 6.31, 33.03], [-2.69, 1.06, 33.01], [-2.71, 1.07, 30.6], [-2.81, 6.32, 30.74], [-6.08, 5.26, 52.53], [-8.3, 6.32, 52.48], [-5.03, 7.37, 50.12], [-6.09, 5.27, 50.14], [-6.08, 5.27, 47.64], [-5.03, 7.37, 47.64], [-5.03, 7.37, 45.21], [-6.08, 5.27, 45.21], [-6.08, 5.27, 42.77], [-8.3, 6.32, 42.77], [-5.03, 7.37, 40.33], [-6.08, 5.27, 40.33], [-6.08, 5.27, 37.9], [-5.03, 7.37, 37.9], [-5.03, 7.37, 35.46], [-6.08, 5.27, 35.46], [-6.11, 5.27, 33.02], [-5.04, 7.37, 33.02], [-5.03, 7.39, 30.66], [-6.03, 5.26, 30.71], [-9.35, 4.21, 52.53], [-0.6, 5.26, 52.48], [-8.3, 6.31, 50.12], [-9.35, 4.21, 50.14], [-9.35, 4.21, 47.64], [-8.3, 6.32, 47.64], [-8.3, 6.32, 45.21], [-9.35, 4.21, 45.21], [-9.35, 4.21, 42.77], [-0.6, 5.27, 42.77], [-8.3, 6.32, 40.33], [-9.35, 4.21, 40.33], [-9.35, 4.21, 37.9], [-8.3, 6.32, 37.9], [-8.3, 6.32, 35.46], [-9.35, 4.21, 35.46], [-9.36, 4.22, 32.98], [-8.29, 6.31, 33.08], [-8.29, 6.32, 30.42], [-9.3, 4.17, 30.68], [-1.65, 3.16, 52.53], [-3.87, 4.21, 52.48], [-0.6, 5.26, 50.12], [-1.65, 3.16, 50.14], [-1.65, 3.16, 47.64], [-0.6, 5.27, 47.64], [-0.6, 5.27, 45.21], [-1.65, 3.16, 45.21], [-1.65, 3.16, 42.77], [-3.86, 4.21, 42.77], [-0.6, 5.27, 40.33], [-1.65, 3.16, 40.33], [-1.65, 3.16, 37.9], [-0.6, 5.27, 37.9], [-0.6, 5.27, 35.46], [-1.65, 3.16, 35.46], [-1.61, 3.17, 33.0], [-0.59, 5.27, 33.07], [-0.61, 5.31, 30.44], [-1.58, 3.15, 30.72], [-4.91, 2.11, 52.53], [-7.13, 3.16, 52.48], [-3.86, 4.21, 50.12], [-4.92, 2.11, 50.14], [-4.91, 2.11, 47.64], [-3.86, 4.21, 47.64], [-3.86, 4.21, 45.21], [-4.91, 2.11, 45.21], [-4.91, 2.11, 42.77], [-7.13, 3.16, 42.77], [-3.86, 4.21, 40.33], [-4.91, 2.11, 40.33], [-4.91, 2.11, 37.9], [-3.86, 4.21, 37.9], [-3.86, 4.21, 35.46], [-4.91, 2.11, 35.46], [-4.92, 2.12, 33.03], [-3.86, 4.21, 33.05], [-3.87, 4.24, 30.63], [-4.86, 2.08, 30.76], [-8.18, 1.05, 52.53], [-10.4, 2.11, 52.48], [-7.13, 3.16, 50.12], [-8.18, 1.06, 50.14], [-8.18, 1.06, 47.64], [-7.13, 3.16, 47.64], [-7.13, 3.16, 45.21], [-8.18, 1.06, 45.21], [-8.18, 1.06, 42.77], [-10.4, 2.11, 42.77], [-7.13, 3.16, 40.33], [-8.18, 1.06, 40.33], [-8.18, 1.06, 37.9], [-7.13, 3.16, 37.9], [-7.13, 3.16, 35.46], [-8.18, 1.06, 35.46], [-8.21, 1.06, 33.0], [-7.13, 3.16, 33.03], [-7.14, 3.16, 30.54], [-8.12, 1.04, 30.69], [0.45, 7.37, 52.53], [-2.7, 1.06, 52.48], [-10.4, 2.11, 50.12], [0.45, 7.37, 50.14], [0.45, 7.37, 47.64], [-10.4, 2.11, 47.64], [-10.4, 2.11, 45.21], [0.45, 7.37, 45.21], [0.45, 7.37, 42.77], [-2.69, 1.06, 42.77], [-10.4, 2.11, 40.33], [0.45, 7.37, 40.33], [0.45, 7.37, 37.9], [-10.4, 2.11, 37.9], [-10.4, 2.11, 35.46], [0.45, 7.37, 35.46], [0.47, 7.36, 33.01], [-10.39, 2.11, 33.07], [-10.43, 2.09, 30.43], [0.5, 7.36, 30.79]], "largest_force_eV_per_A": 0.07}, "notes_on_the_results": {"warnings": ["ZnSnF₆'s bare levels, and so the dipole, are those of its partly filled plane, and may be far from a real surface's. So may the line-up, where the crystals hardly bond.", "The slab of HoN carries a field, by which its levels are put 0.23 eV higher at the interface than in its middle. The values are less sure for that.", "The joined cell has next to no gap in r²SCAN, so the offsets depend on how the states there are filled.", "The joined cell has rearranged, moving an atom of F in ZnSnF₆ by 2.3 Å, and another search could end elsewhere.", "The crystals have begun to react or mix, and the values include that. These atoms have lost at least half of their shortest bonds to their own crystal, and are bonded to the other: 3 F of ZnSnF₆ (from Sn to Ho) and 1 Sn of ZnSnF₆ (from F to Ho)."]}, "run_times": ["structure search with the learned potential PET-MAD and D3 (268 atoms): 1,118 s on 16 vCPUs (AMD EPYC).", "r²SCAN+rVV10 potentials and edges of a bulk crystal in our DFT code, 2 runs (2 to 8 atoms): 4 to 5 s each on 16 vCPUs (AMD EPYC).", "HSE06 band edges of a bulk crystal in our DFT code (8 atoms): 13 s on 16 vCPUs (AMD EPYC).", "HSE06 band edges of a bulk crystal in our DFT code (2 atoms): 7 s on 16 vCPUs (AMD EPYC).", "r²SCAN+rVV10 relaxation of a slab in our DFT code, 5 runs (128 to 268 atoms): 85 to 4,027 s each on 16 vCPUs (Intel Xeon).", "r²SCAN+rVV10 single point of a slab in our DFT code, 3 runs (128 to 268 atoms): 101 to 1,069 s each on 16 vCPUs (Intel Xeon)."]}